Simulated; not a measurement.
{"formula": "Ti2Rh5P", "space_group": "Pbam", "property": "plasma frequency and Fermi velocity", "method": {"name": "r²SCAN", "program": "The DFT code and BoltzTraP2 26.3.1", "known_error": "In our tests on 28 metals, its plasma frequencies missed the measured ones by 13% in the median and were mostly too high, most of all in the magnets Fe and FeSn, at 1.7 and 2.6 times the measured."}, "notes": ["BoltzTraP2 interpolated the bands from 1080 irreducible k-points. The sums over the Fermi surface are at 300 K, without spin–orbit coupling. The plasma frequency is Drude's, unscreened. All electrons are taken to have one mean free path λ, which isn't calculated. Correlations that make electrons heavier are left out."], "caution": "Some of these results are doubtful; see the notes after them.", "structure": {"cell": {"a": 5.399, "b": 10.388, "c": 3.887}, "sites": [["Ti", "4g", 0.1672, 0.1433, 0], ["Rh", "2b", 0, 0, 0.5], ["Rh", "4g", 0.1809, 0.3982, 0], ["Rh", "4h", 0.0797, 0.7367, 0.5], ["P", "2d", 0, 0.5, 0.5]], "relaxed_in": "r²SCAN", "starting_structure": "a guess, made by putting other elements into another crystal's structure, and relaxing or resizing it with learned potentials"}, "values": {"plasma_frequency_eV": 0.91, "rms_fermi_velocity_1e5_m_per_s": 2.27, "resistivity_times_mean_free_path_1e-16_ohm_m2": 159, "lowest_plasma_frequency_eV": 0.7, "highest_plasma_frequency_eV": 1.1, "resistivity_times_mean_free_path_along_best_axis_1e-16_ohm_m2": 124, "resistivity_times_mean_free_path_along_worst_axis_1e-16_ohm_m2": 233}, "ground_state": {"method": "r²SCAN", "program": "dft", "energy_above_hull_meV_per_atom": 0, "magnetic_order": "none"}, "notes_on_the_results": {"notes": ["The plasma frequency is 1.10 eV along b, 0.88 along c and 0.70 along a, with a root mean square of 0.91. On their own k-mesh, these sums have 0.083 states per eV and atom at the Fermi level.", "The resistivity times λ is 124 × 10⁻¹⁶ Ω m² along b, 153 along c and 233 along a, with a harmonic mean of 159.", "In this method it has few carriers, whose number rests on a slight overlap of the bands, so these figures are only rough."]}, "run_times": {"this_property": ["r²SCAN single point with band energies, 8 runs (16 atoms, 210 k-points): from 12 s (bands at 80 k-points) to 36 s (bands at 540 k-points) on 16 vCPUs (AMD EPYC), summing to 3.6 min.", "BoltzTraP2, band interpolation and Boltzmann transport, 4 runs (16 atoms, 8 bands): from 4 s (80 irreducible k-points) to 8 s (1,080 irreducible k-points) on 4 vCPUs (AMD EPYC), summing to 21 s.", "Together these used 59 vCPU-minutes."]}}